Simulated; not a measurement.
{"material": "Ce(001) on TiSi-ended Ti₅Si₃(0001) (Mn₅Si₃ structure)", "family": "metal films on silicides and a germanide", "design": {"metal": "Ce(001)", "substrate": "Ti5Si3(0001):TiSi"}, "method": "The DFT code. r²SCAN+rVV10 with PAW at 450 eV, with spin where the film is Fe, Co, Ni or Cr. A film of four planes (six for Ga, Sb and Bi) is strained to share a cell with the ceramic's slab, usually of up to 140 atoms. PET-MAD picks the best of 16 placings, and DFT relaxes the ceramic's upper half and the film's two nearest planes, with the rest of the film rigid. Each material's crystal and surface energy were calculated once beforehand, and aren't among a design's timed runs.", "check_against_measurements": {"summary": "No measurement of wetting was found for these crystals, so the values are unchecked. On insulating oxides and halides, the same method's changes were 0.73 J/m² off, against 0.84 for predicting none.", "properties": {}}, "no_result": "A structure did not settle.", "run_times": ["search of a film's placings with PET-MAD (152 atoms): 175 s on 16 vCPUs (AMD EPYC).", "r²SCAN+rVV10 relaxation of a slab, 13 runs (56 to 152 atoms): 4,848 to 7,850 s each on 16 vCPUs (AMD EPYC, Intel Xeon).", "r²SCAN+rVV10 relaxation of a slab (96 atoms): 116 s on 16 vCPUs (Intel Xeon)."]}